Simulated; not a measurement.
{"series": "Ordered monolayers: R = 1H,1H,2H,2H-perfluorohexyl; bare monoclinic HfO₂(001); 2.53 molecules per nm²", "what_changes": "the head", "about": "These values are gathered from the members' own records, and the series may have further members that aren't given here. A pair of members is compared in the methods that have both. The methods disagree on it if two put it in opposite orders, each by more than any stated margin, and it's otherwise too close to tell if one is within that margin. Signs are counted likewise. A percentage is null where the mean size is within the margin. Agreement between methods doesn't show that they're right.", "quantities": [{"quantity": "the energy of the equation, per molecule, in eV", "methods_and_checks": ["Plane-wave PAW DFT in VASP 6.6.1, at 0 K with no vibrations. rev-vdW-DF2 relaxed the structures, and r²SCAN+rVV10, optB88-vdW and BEEF-vdW are single points on those. These calculations missed our marks against measured monolayers, as their changes of work function are off by 69 to 87%, mostly too negative, and their energies are unchecked. A second, harder search of 55 random layers found a packing over 0.1 eV lower for 3 of them, by up to 0.3 eV (16%). It moved their changes of work function, which depend strongly on the packing, by about 0.14 eV (12%) on average, and by up to 1.6 eV."], "members": [{"member": "R–COOH → RCOO* + H*", "note": "One of the face's O has moved by 2.1 Å under the layer, and the values include that change of the face.", "rev-vdW-DF2": -2.99, "r²SCAN+rVV10": -3.37, "optB88-vdW": -3.39, "BEEF-vdW": -2.59}, {"member": "R–PO(OH)₂ → RPO₃H* + H*", "note": "Protons moved as it relaxed. In each cell the molecules have given 4 to the face, where by the equation they give 2. The values are of the relaxed structure. One of the face's O has moved by 2.7 Å under the layer, and the values include that change of the face.", "rev-vdW-DF2": -4.13, "r²SCAN+rVV10": -4.69, "optB88-vdW": -4.52, "BEEF-vdW": -3.34}, {"member": "R–SH → RS* + H*", "rev-vdW-DF2": -1.98, "r²SCAN+rVV10": -2.28, "optB88-vdW": -2.3, "BEEF-vdW": -1.6}], "agreement": {"margin": 0.1, "all methods": {"on_each_member's_sign": {"agree": 3, "disagree": 0}, "on_each_pair's_order": {"agree": 3, "disagree": 0}}, "r²SCAN+rVV10 against rev-vdW-DF2": {"on_each_member's_sign": {"agree": 3, "disagree": 0}, "on_each_pair's_order": {"agree": 3, "disagree": 0}, "mean_difference": -0.413, "mean_absolute_difference_as_percent_of_the_mean_size": 13.6, "mean_absolute_difference_in_changes_between_members_as_percent_of_their_mean_size": 12.1}, "optB88-vdW against rev-vdW-DF2": {"on_each_member's_sign": {"agree": 3, "disagree": 0}, "on_each_pair's_order": {"agree": 3, "disagree": 0}, "mean_difference": -0.37, "mean_absolute_difference_as_percent_of_the_mean_size": 12.2, "mean_absolute_difference_in_changes_between_members_as_percent_of_their_mean_size": 3.7}, "BEEF-vdW against rev-vdW-DF2": {"on_each_member's_sign": {"agree": 3, "disagree": 0}, "on_each_pair's_order": {"agree": 3, "disagree": 0}, "mean_difference": 0.523, "mean_absolute_difference_as_percent_of_the_mean_size": 17.3, "mean_absolute_difference_in_changes_between_members_as_percent_of_their_mean_size": 19.1}}}, {"quantity": "the change of work function, in eV", "methods_and_checks": ["Plane-wave PAW DFT in VASP 6.6.1, at 0 K with no vibrations. rev-vdW-DF2 relaxed the structures, and r²SCAN+rVV10, optB88-vdW and BEEF-vdW are single points on those. These calculations missed our marks against measured monolayers, as their changes of work function are off by 69 to 87%, mostly too negative, and their energies are unchecked. A second, harder search of 55 random layers found a packing over 0.1 eV lower for 3 of them, by up to 0.3 eV (16%). It moved their changes of work function, which depend strongly on the packing, by about 0.14 eV (12%) on average, and by up to 1.6 eV."], "members": [{"member": "R–COOH → RCOO* + H*", "note": "One of the face's O has moved by 2.1 Å under the layer, and the values include that change of the face.", "rev-vdW-DF2": -1.62, "r²SCAN+rVV10": -1.65, "optB88-vdW": -1.63, "BEEF-vdW": -1.57}, {"member": "R–PO(OH)₂ → RPO₃H* + H*", "note": "Protons moved as it relaxed. In each cell the molecules have given 4 to the face, where by the equation they give 2. The values are of the relaxed structure. One of the face's O has moved by 2.7 Å under the layer, and the values include that change of the face.", "rev-vdW-DF2": -1.43, "r²SCAN+rVV10": -1.43, "optB88-vdW": -1.43, "BEEF-vdW": -1.35}, {"member": "R–SH → RS* + H*", "rev-vdW-DF2": -0.44, "r²SCAN+rVV10": -0.42, "optB88-vdW": -0.44, "BEEF-vdW": -0.39}], "agreement": {"margin": 0.3, "all methods": {"on_each_member's_sign": {"agree": 3, "disagree": 0}, "on_each_pair's_order": {"agree": 2, "disagree": 0, "too_close_to_tell": 1}}, "r²SCAN+rVV10 against rev-vdW-DF2": {"on_each_member's_sign": {"agree": 3, "disagree": 0}, "on_each_pair's_order": {"agree": 2, "disagree": 0, "too_close_to_tell": 1}, "mean_difference": -0.00333, "mean_absolute_difference_as_percent_of_the_mean_size": 1.4, "mean_absolute_difference_in_changes_between_members_as_percent_of_their_mean_size": 4.2}, "optB88-vdW against rev-vdW-DF2": {"on_each_member's_sign": {"agree": 3, "disagree": 0}, "on_each_pair's_order": {"agree": 2, "disagree": 0, "too_close_to_tell": 1}, "mean_difference": -0.00333, "mean_absolute_difference_as_percent_of_the_mean_size": 0.3, "mean_absolute_difference_in_changes_between_members_as_percent_of_their_mean_size": 0.8}, "BEEF-vdW against rev-vdW-DF2": {"on_each_member's_sign": {"agree": 3, "disagree": 0}, "on_each_pair's_order": {"agree": 2, "disagree": 0, "too_close_to_tell": 1}, "mean_difference": 0.06, "mean_absolute_difference_as_percent_of_the_mean_size": 5.2, "mean_absolute_difference_in_changes_between_members_as_percent_of_their_mean_size": 2.5}}}]}